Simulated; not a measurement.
{"reaction": "Ru(CH3)Cp(CO)2 + Si2H6 → Ru(SiH3)Cp(CO)2 + SiH3CH3", "what": "Silylation in the gas: CH3 on Ru changes places with SiH3 on the Si of Si2H6.", "abbreviations": {"Cp": "cyclopentadienyl, C5H5"}, "about": "One reaction of two uncharged molecules in the gas. The first is a precursor for atomic layer or chemical vapour deposition, a fragment of one or the product of its earlier exchanges, and the other a co-reactant, etchant, by-product or radical that it may meet. Such reactions run where doses overlap, and are only analogues of those on a surface. The reaction was listed by rule, so the same pair may react faster in another way, and its molecules may never have been made. Each is taken as a monomer, though some, such as BH3 and many of Al's, dimerise. Formulas show which atoms are joined, and no multiple bonds.", "method": {"program": "PySCF 2.15.1, in Gaussian basis sets with density fitting. Elements beyond Kr have scalar-relativistic core potentials, and lighter ones no relativity.", "search": "The learned potential OrbMol-v2 searched each molecule's shapes, conformers and spins. It sought the path from random guesses with the bonds half made, and by drawing the free molecules together, and followed each saddle down on both sides. Isomers of one complex are taken to interconvert freely.", "structures": "The lowest few forms of each molecule and the lowest path's saddles were relaxed in ωB97X-D3(BJ), in def2-TZVP with def2-SVP on C and H. So were that path's intermediates, and the reactants' complex and the deepest one where the potential binds them by over 34 kJ/mol, in one whole spin. That functional also gave the harmonic vibrations (by finite differences), the dipoles, the Mayer bond orders and the Hirshfeld charges, whose free atoms are spherical, spin-restricted Hartree–Fock ones.", "energies": "Single points on those structures in def2-TZVPD, with no counterpoise correction. ωB97M-V is the main method, and each molecule has the spin that is lowest in it. Open shells are unrestricted, and so is a singlet saddle, pair's complex or molecule with a partly filled d shell, where ωB97X-D3(BJ) finds that lower. Those states were tested for stability only in that functional, from which the others start. The d⁰ molecules of Cr, Ru and Os were tested too, unless a doubt says otherwise, but are taken as open shells only where all four functionals prefer that by 8 kJ/mol or more, since exact exchange favours it. Other singlet molecules are restricted and untested. r²SCAN has no exact exchange, and usually puts barriers too low. Spin–orbit coupling is left out, but for the levels of free O, OH and halogen atoms, which are from separate first-order PBE0 runs in our DFT code.", "thermal_terms": "Ideal gases at 1 bar, of rigid rotors with unscaled harmonic vibrations, each in one conformer. The entropy of modes under about 100 cm⁻¹ is damped by Grimme's formula. All the methods share these terms.", "rates": "Transition-state theory from the free reactants over each saddle, with Eckart's tunnelling. That is in series with their meeting, as hard spheres 5 Å across, and with the products' parting, by detailed balance with such a meeting (or for a single product, with its falling apart at kT/h). They're forward rates, in the limit of high pressure, with any complex in a steady state. An error of 10 kJ/mol changes one eightfold at 300 °C. The shared entropies' error can be tenfold too, and isn't in the spread."}, "known_errors": ["Against measurements on small molecules, ωB97M-V missed three of our five marks. Its reaction enthalpies are off by 7 kJ/mol on average (8%) in 27 cases with no transition metal, which passed, and by 20 (24%) in 14 with one, which missed. Its 16 rates of abstraction are off threefold on average, which passed. Its 12 other rates are off twentyfold, and their changes between like cases by 106%, which missed. The worst are its only two of transition metals: Ti(NMe2)4 with NH3 is ten million times too slow, for no known reason, and Fe(CO)4 with H2, which changes spin, 20,000 times too fast. Its 20 activation energies are off by 7 kJ/mol (42%), which missed. In that order CCSD(T), which lacks that Ti case, is off by 6%, 16%, elevenfold, eightfold and 21%. Four more cases have no calculated rate. Nearly all the rates are of silanes and germanes, and none is of Mo, W, Ru, Rh or Ir, nor of an exchange between centres, a silylation, an addition to an oxo or a transfer of O.", "In 47 random cases with a rate, most of them small, a separate search from other random starts gave one over ten times higher in 1 (2%), by 300,000 times, and over ten times lower in 2.", "DFT refines only the potential's lowest saddle for a stage, unless that fails. "], "molecules": {"Ru(CH3)Cp(CO)2": {"spin": "singlet", "reacting_bonds": ["Ru–C 2.12 Å, order 0.94"], "charges_e": ["Ru +0.33"], "dipole_D": 3.07, "symmetry_number": 1}, "Si2H6": {"spin": "singlet", "reacting_bonds": ["Si–Si 2.33 Å, order 0.95"], "charges_e": ["Si +0.20"], "dipole_D": 0.0, "symmetry_number": 6}, "Ru(SiH3)Cp(CO)2": {"spin": "singlet", "reacting_bonds": ["Ru–Si 2.36 Å, order 0.90"], "charges_e": ["Ru +0.25"], "dipole_D": 4.08, "symmetry_number": 1}, "SiH3CH3": {"spin": "singlet", "reacting_bonds": ["Si–C 1.87 Å, order 1.10"], "charges_e": ["Si +0.31"], "dipole_D": 0.83, "symmetry_number": 3}}, "reaction_enthalpy_at_298_K_kJ_mol": {"ωB97M-V": -130.9, "PW6B95-D3(BJ)": -124.6, "PBE0-D3(BJ)": -123.2, "r²SCAN-D4": -120.0, "range": "10.9 kJ/mol, 9% of their mean size", "signs": "agree"}, "of_which_zero_point_kJ_mol": 2.7, "reaction_entropy_at_298_K_J_mol_K": -4.0, "ωB97M-V_reaction_free_energy_at_1_bar_kJ_mol": {"100 °C": -129.3, "200 °C": -128.5, "300 °C": -127.7, "400 °C": -126.8}, "paths": [{"whole_spin": "singlet", "tries": 288, "path": "The lowest that one search found. A lower one may exist.", "another_search": "Those tries were in two searches, of which the other gave a path that DFT didn't confirm whole.", "stages": [{"saddle_between": "the reactants' complex and the products' complex, by descents on the potential, whose saddle is like this one", "imaginary_mode_cm-1": "126i", "enthalpy_over_the_free_reactants_at_298_K_kJ_mol": {"ωB97M-V": 147.4, "PW6B95-D3(BJ)": 134.1, "PBE0-D3(BJ)": 134.5, "r²SCAN-D4": 134.7, "range": "13.3 kJ/mol, 10% of their mean size", "signs": "agree"}, "of_which_zero_point_kJ_mol": 8.6, "entropy_at_298_K_J_mol_K": -186.2, "parting": ["Ru–C 2.27 Å, order 0.56", "Si–Si 2.88 Å, order 0.18"], "forming": ["Ru–Si 2.42 Å, order 0.82", "Si–C 2.19 Å, order 0.53"], "other_bonds_between_the_two": ["Ru–Si 2.47 Å, order 0.55"], "charge_on_the_first_reactants_atoms_e": 0.14, "structure_Å": "Ru 0.00 0.00 0.00; C 0.00 2.16 -0.69; H 0.00 2.97 0.04; H -0.51 2.48 -1.61; H 1.05 2.02 -0.98; C -0.25 0.39 2.23; H -0.78 -0.46 2.67; C -0.63 1.76 2.51; H -1.64 2.07 2.78; C 0.47 2.58 2.37; H 0.48 3.67 2.46; C 1.59 1.76 2.02; H 2.60 2.12 1.82; C 1.19 0.42 2.01; H 1.87 -0.44 2.02; C 0.84 -0.28 -1.65; O 1.42 -0.43 -2.63; C 0.11 -1.82 0.55; O 0.17 -2.90 0.90; Si -1.66 -1.02 -1.44; H -3.00 -1.14 -0.82; H -1.79 -0.38 -2.77; H -1.21 -2.42 -1.73; Si -1.98 1.47 -0.04; H -2.16 2.85 0.47; H -2.61 1.42 -1.39; H -2.86 0.65 0.84"}]}], "rates": {"°C": [100, 200, 300, 400], "log10_rate_constant_cm3_per_molecule_and_s": {"ωB97M-V": [-36.8, -32.2, -29.3, -27.1], "PW6B95-D3(BJ)": [-34.9, -30.8, -28.1, -26.1], "PBE0-D3(BJ)": [-35.0, -30.8, -28.1, -26.1], "r²SCAN-D4": [-35.0, -30.9, -28.1, -26.2], "range": [1.9, 1.4, 1.2, 1.0]}, "ωB97M-V_log10_chance_per_collision": [-27.3, -22.8, -19.9, -17.8], "ωB97M-V_limited_at_300_°C_by": "a saddle", "ωB97M-V_tunnelling_factor_at_the_highest_saddle": [1.0, 1.0, 1.0, 1.0]}, "doubts": ["Some of these results are doubtful; see the notes after them."], "notes_on_the_results": {"doubts": ["On the potential the singlet saddle's descent towards the reactants stops in a strained form, about 135 kJ/mol over them. The way between the two wasn't sought, so the barrier may be higher."]}, "run_times": ["search over shapes, conformers and spins, with the learned potential OrbMol-v2, 4 runs (8 to 19 atoms): 14 to 166 s each on 4 vCPUs (AMD EPYC, Intel Xeon).", "ωB97X-D3(BJ) relaxations and vibrations, and single points in four functionals, in PySCF, 2 runs (19 atoms): 2,860 to 5,293 s each on 8 vCPUs (AMD EPYC).", "ωB97X-D3(BJ) relaxations and vibrations, and single points in four functionals, in PySCF, 2 runs (8 atoms): 60 to 72 s each on 4 vCPUs (AMD EPYC).", "search for a reaction's path, with the learned potential OrbMol-v2, 2 runs (27 atoms): 1,325 to 4,818 s each on 16 vCPUs (AMD EPYC, Intel Xeon).", "ωB97X-D3(BJ) saddle search and vibrations, and single points in four functionals, in PySCF, 2 runs (27 atoms): 3,011 to 17,431 s each on 16 vCPUs (AMD EPYC)."]}